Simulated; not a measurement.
{"material": "P-31m BaSb₂O₆(10-12) on Fm-3m BaO(100)", "family": "junctions of semiconductors and insulators", "design": {"substrate": "BaO", "film": "BaSb2O6", "fit": 1}, "method": "One abrupt interface between two stoichiometric slabs in vacuum, at 0 K, with the film strained to the substrate. Indices are on the axes of each space group's standard setting. Each crystal was relaxed beforehand in r²SCAN+rVV10 in VASP. The learned potential PET-MAD ranked its faces and endings, and with D3 chose the arrangement, and but for magnetic metals and some other magnets set the film's thinning and inner displacements and each slab's far face, which DFT holds as they are. r²SCAN+rVV10 in our DFT code (PAW, 480 eV, dipole correction) relaxed up to 6 Å on each side of the interface, and the same atoms of each slab alone, for up to three pairs of endings. The values are those of the pair with the highest work of separation less the cost of its two cuts, which is the potential's less what the bare slabs gain in DFT. Band edges are those of the unstrained bulk crystals in HSE06, plus any spin–orbit shift from r²SCAN in VASP, lined up by the atoms' potentials in each slab's middle, and followed to the interface along any field there.", "check_against_measurements": {"summary": "The valence offsets were compared with published measurements on 103 pairs, whatever face was measured, and the conduction offsets on 40, many of them derived from measured gaps. They were 0.91 and 0.93 eV off (root mean square). Half of the valence offsets were within 0.38 eV, but 19 missed by over 1 eV, and the worst by 3.9 eV. Sorted afterwards, those with a face that is said to be made neutral by a partly filled plane, or with a warning of a field, did no better than predicting no change, and those with a gap of over 6 eV were about 1.2 eV off. The work and the dipole are unchecked. About a fifth of the library was added after this comparison: most of its magnets, ordered alloys and semimetals, every crystal of over 24 atoms, and those with Pr, Nd or a noble gas.", "properties": {"valence offset": {"bar": "missed, with a mean error in a change of 0.92 eV, against a bar of 0.35 and 1.76 for predicting no change", "least_change_taken_as_resolved": "0.95 eV"}, "conduction offset": {"bar": "missed, with a mean error in a change of 0.70 eV, against a bar of 0.35 and 1.42 for predicting no change", "least_change_taken_as_resolved": "0.95 eV"}}}, "known_limit": "Our DFT code often warns that a k-mesh, which is shifted off Γ, lacks the crystal's symmetry. For 107 bulk crystals with that warning, the HSE06 gaps were within 0.1 eV of VASP's. Its effect on the slabs is untested.", "warnings": ["Nothing tests how far the two crystals would react in time, or whether this interface could be grown. Other faces, endings or oxygen contents can give very different values."], "substrate": {"formula": "BaO", "space_group": "Fm-3m", "lattice_lengths_A": [5.516, 5.516, 5.516], "face": "(100)", "cells_in_the_ending": 1, "outer_planes_before_relaxing": "BaO, BaO at 2.8 Å", "on_the_relaxed_bare_face": "each element's outermost atom lies at a depth of 0.0 Å for Ba and 0.1 Å for O", "hse06_gap_eV": 3.23, "r2scan_rvv10_gap_without_spin_orbit_coupling_eV": 2.27, "spin_orbit_coupling_included": true, "bare_ionisation_energy_eV": 4.07, "bare_electron_affinity_eV": 0.84}, "film": {"formula": "BaSb2O6", "space_group": "P-31m", "lattice_lengths_A": [5.313, 5.313, 5.758], "face": "(10-12)", "cells_in_the_ending": 1, "outer_planes_before_relaxing": "SbO, O at 0.4 Å, BaO₂ at 1.0 Å, SbO at 1.6 Å", "on_the_relaxed_bare_face": "each element's outermost atom lies at a depth of 0.0 Å for O, 0.7 Å for Sb and 1.1 Å for Ba", "note": "The lattice lengths are the unstrained crystal's, and the bare levels the strained film's.", "hse06_gap_eV": 4.87, "r2scan_rvv10_gap_without_spin_orbit_coupling_eV": 3.77, "spin_orbit_coupling_included": true, "bare_ionisation_energy_eV": 8.53, "bare_electron_affinity_eV": 3.66}, "fit": "1 cell of BaSb₂O₆(10-12) on 4 of BaO(100), with [1-210] along [001], in 60.9 Å² and 128 atoms; the film is strained by +3.8% and +1.6% in the plane and −2.5% along its normal", "values": {"valence_offset_eV": -2.1, "conduction_offset_eV": -0.46, "work_of_separation_J_per_m2": 1.1, "shortest_distance_across_A": 1.98, "interface_dipole_eV": 2.36, "alignment": "staggered (type II), with the lower conduction edge in BaSb₂O₆ and the higher valence edge in BaO"}, "standard_errors": {}, "definitions": {"valence_offset_eV": "The film's valence edge less the substrate's.", "conduction_offset_eV": "The film's conduction edge less the substrate's.", "work_of_separation_J_per_m2": "The energy to part the interface into two relaxed slabs, with the film still strained.", "shortest_distance_across_A": "The shortest distance between an atom of the substrate and one of the film.", "interface_dipole_eV": "How far joining raises the film's levels against the substrate's, from where a common vacuum level puts them."}, "search": ["the learned potential PET-MAD, with D3's dispersion, relaxed 32 placings, and has a work of separation of 1.15 J/m² for this one", "BaO ends, before relaxing and in one cell of its face, in BaO, BaO at 2.8 Å", "BaSb₂O₆ ends, before relaxing and in one cell of its face, in SbO, O at 0.4 Å, BaO₂ at 1.0 Å, SbO at 1.6 Å"], "other_endings": [], "bonding": "shortest distance across 1.98 Å (Sb–O, the film's atom first); contacts within 1.17 times their covalent radii and 0.7 Å of both atoms' shortest: Sb–O 1.6 per nm² at 1.98 Å, O–Ba 8.2 per nm² at 2.60–2.97 Å, Ba–O 1.6 per nm² at 2.91 Å", "structure": {"cell_A": [[3.901, 3.901, 0.0], [-7.801, 7.801, 0.0], [0.0, 0.0, 50.4]], "symbols": "Ba O Ba O Ba O Ba O Ba O Ba O Ba O Ba O Ba O Ba O Ba O Ba O Ba O Ba O Ba O Ba O Ba O Ba O Ba O Ba O Ba O Ba O Ba O Ba O Ba O Ba O Ba O Ba O O Sb O O Ba O O Sb O O Sb O O Ba O O Sb O O Sb O O Ba O O Sb O O Sb O O Ba O O Sb O O Sb O O Ba O O Sb O O Sb O O Ba O O Sb O O Sb O O Ba O O Sb O O Sb O O Ba O O Sb O", "substrate_atoms": 56, "positions_from_the_learned_potential_A": [[-3.9, 7.8, 6.68], [-1.96, 5.84, 6.82], [-1.95, 5.85, 9.41], [-3.91, 7.81, 9.35], [-3.9, 7.8, 12.19], [-1.95, 5.85, 12.19], [-1.95, 5.85, 14.95], [-3.9, 7.8, 14.95], [-3.9, 7.8, 17.7], [-1.95, 5.85, 17.7], [-1.95, 5.86, 20.44], [-3.86, 7.79, 20.44], [-0.19, 7.95, 23.36], [-1.84, 5.96, 22.91], [-3.9, 11.7, 6.68], [-1.96, 9.74, 6.82], [-5.85, 5.85, 9.41], [3.89, 3.9, 9.35], [0.0, 0.0, 12.19], [-1.95, 9.75, 12.19], [-5.85, 5.85, 14.95], [0.0, 0.0, 14.95], [0.0, 0.0, 17.7], [-1.95, 9.75, 17.7], [-5.83, 5.83, 20.47], [3.83, 3.93, 20.4], [-3.86, 7.75, 23.41], [-5.89, 5.92, 23.45], [-0.0, 3.9, 6.68], [-5.86, 9.74, 6.82], [1.95, 1.95, 9.41], [-0.01, 3.9, 9.35], [-0.0, 3.9, 12.19], [1.95, 1.95, 12.19], [1.95, 1.95, 14.95], [-0.0, 3.9, 14.95], [0.0, 3.9, 17.7], [1.95, 1.95, 17.7], [-5.87, 9.73, 20.49], [0.02, 3.91, 20.54], [-3.87, 11.57, 23.08], [-5.71, 9.37, 22.94], [-0.0, 7.8, 6.68], [1.95, 5.84, 6.82], [-1.95, 1.95, 9.41], [-0.01, 7.81, 9.35], [-3.9, 3.9, 12.19], [1.95, 5.85, 12.19], [-1.95, 1.95, 14.95], [-3.9, 3.9, 14.95], [-3.9, 3.9, 17.7], [1.95, 5.85, 17.7], [-1.96, 1.98, 20.46], [-3.89, 3.93, 20.44], [-0.11, 4.15, 23.44], [-1.81, 1.83, 23.63], [-4.47, 8.32, 43.61], [-5.36, 9.94, 43.03], [2.35, 3.86, 43.72], [-1.61, 8.65, 42.86], [0.02, 4.79, 42.58], [0.71, 1.97, 42.35], [-2.83, 6.02, 42.3], [-3.26, 7.96, 41.99], [-4.14, 9.78, 41.52], [0.49, 7.19, 41.42], [-4.33, 5.11, 41.3], [-4.73, 7.06, 40.93], [-0.8, 3.88, 40.4], [-7.21, 8.11, 40.34], [-2.1, 8.3, 40.38], [1.76, 5.17, 39.91], [-2.55, 3.23, 39.6], [-3.4, 5.01, 39.51], [1.22, 2.49, 38.94], [0.31, 4.28, 38.78], [-0.12, 6.22, 38.52], [-3.87, 10.81, 38.03], [-2.65, 7.23, 38.0], [-1.43, 3.65, 37.97], [-5.18, 8.23, 37.48], [2.19, 2.38, 37.2], [1.29, 4.18, 37.05], [-1.83, 9.43, 36.57], [-6.64, 7.32, 36.42], [0.73, 1.47, 36.14], [-3.02, 6.06, 35.64], [-1.8, 2.48, 35.62], [-4.47, 10.59, 35.59], [-0.42, 7.38, 35.1], [-4.75, 5.43, 34.82], [-5.66, 7.22, 34.67], [-0.97, 4.68, 34.19], [-1.88, 6.47, 34.04], [-2.31, 8.42, 33.76], [1.74, 5.21, 33.26], [-4.85, 9.43, 33.24], [-3.62, 5.84, 33.21], [0.43, 2.63, 32.72], [-0.0, 4.58, 32.44], [-0.91, 6.37, 32.29], [3.78, 3.82, 31.81], [-1.03, 1.71, 31.66], [-1.46, 3.67, 31.38], [-5.21, 8.25, 30.88], [-3.99, 4.67, 30.86], [1.13, 4.99, 30.83], [-2.62, 9.59, 30.29], [-6.96, 7.64, 30.07], [-0.06, 1.61, 29.9], [-3.25, 6.89, 29.37], [-4.11, 8.68, 29.28], [-4.5, 10.63, 28.95], [-0.64, 7.48, 28.5], [0.74, 3.69, 28.35], [-5.86, 8.11, 28.45], [-1.91, 4.85, 27.99], [-2.3, 6.78, 27.61], [-3.26, 8.55, 27.44], [1.37, 6.0, 27.16], [-3.36, 3.94, 26.95], [-3.8, 5.89, 26.58], [0.21, 2.91, 25.84], [-6.39, 6.82, 26.32], [-1.16, 7.22, 26.02], [3.08, 4.06, 25.75], [-1.38, 1.96, 25.55], [-2.36, 3.79, 25.28]], "relaxed_positions_A": [[-3.9, 7.8, 6.68], [-1.96, 5.84, 6.82], [-1.95, 5.85, 9.41], [-3.91, 7.81, 9.35], [-3.9, 7.8, 12.19], [-1.95, 5.85, 12.19], [-1.95, 5.85, 14.95], [-3.9, 7.8, 14.95], [-3.9, 7.8, 17.7], [-1.95, 5.85, 17.7], [-1.95, 5.86, 20.44], [-3.87, 7.8, 20.51], [-0.19, 7.95, 23.36], [-1.82, 5.95, 22.91], [-3.9, 11.7, 6.68], [-1.96, 9.74, 6.82], [-5.85, 5.85, 9.41], [3.89, 3.9, 9.35], [0.0, 0.0, 12.19], [-1.95, 9.75, 12.19], [-5.85, 5.85, 14.95], [0.0, 0.0, 14.95], [0.0, 0.0, 17.7], [-1.95, 9.75, 17.7], [-5.84, 5.84, 20.45], [3.83, 3.93, 20.42], [-3.86, 7.75, 23.33], [-5.9, 5.94, 23.5], [-0.0, 3.9, 6.68], [-5.86, 9.74, 6.82], [1.95, 1.95, 9.41], [-0.01, 3.9, 9.35], [0.0, 3.9, 12.19], [1.95, 1.95, 12.19], [1.95, 1.95, 14.95], [0.0, 3.9, 14.95], [0.0, 3.9, 17.7], [1.95, 1.95, 17.7], [-5.88, 9.74, 20.47], [0.01, 3.9, 20.58], [-3.89, 11.58, 23.08], [-5.71, 9.42, 22.95], [-0.0, 7.8, 6.68], [1.95, 5.84, 6.82], [-1.95, 1.95, 9.41], [-0.01, 7.81, 9.35], [-3.9, 3.9, 12.19], [1.95, 5.85, 12.19], [-1.95, 1.95, 14.95], [-3.9, 3.9, 14.95], [-3.9, 3.9, 17.7], [1.95, 5.85, 17.7], [-1.97, 1.99, 20.46], [-3.9, 3.93, 20.47], [-0.09, 4.13, 23.41], [-1.82, 1.83, 23.64], [-4.46, 8.29, 43.58], [-5.35, 9.92, 43.01], [2.35, 3.84, 43.7], [-1.6, 8.63, 42.83], [0.03, 4.77, 42.56], [0.72, 1.95, 42.33], [-2.82, 6.0, 42.28], [-3.25, 7.94, 41.97], [-4.13, 9.76, 41.49], [0.5, 7.17, 41.39], [-4.32, 5.09, 41.28], [-4.72, 7.03, 40.91], [-0.79, 3.86, 40.37], [-7.2, 8.09, 40.31], [-2.09, 8.28, 40.36], [1.77, 5.15, 39.89], [-2.54, 3.21, 39.57], [-3.39, 4.99, 39.48], [1.23, 2.47, 38.91], [0.32, 4.26, 38.76], [-0.11, 6.2, 38.49], [-3.86, 10.79, 38.0], [-2.64, 7.21, 37.97], [-1.42, 3.62, 37.95], [-5.17, 8.21, 37.46], [2.2, 2.36, 37.17], [1.3, 4.15, 37.03], [-1.82, 9.41, 36.54], [-6.63, 7.3, 36.39], [0.74, 1.45, 36.11], [-3.01, 6.04, 35.62], [-1.79, 2.45, 35.59], [-4.47, 10.57, 35.57], [-0.41, 7.36, 35.08], [-4.74, 5.41, 34.79], [-5.65, 7.2, 34.64], [-0.96, 4.65, 34.16], [-1.87, 6.45, 34.01], [-2.3, 8.4, 33.73], [1.75, 5.18, 33.24], [-4.84, 9.4, 33.21], [-3.61, 5.82, 33.19], [0.44, 2.6, 32.69], [0.01, 4.55, 32.41], [-0.9, 6.35, 32.26], [3.79, 3.8, 31.78], [-1.02, 1.69, 31.63], [-1.45, 3.64, 31.35], [-5.2, 8.23, 30.86], [-3.98, 4.65, 30.83], [1.14, 4.97, 30.8], [-2.62, 9.57, 30.29], [-6.95, 7.62, 30.04], [-0.05, 1.59, 29.88], [-3.24, 6.88, 29.38], [-4.1, 8.66, 29.26], [-4.49, 10.6, 28.94], [-0.63, 7.46, 28.51], [0.77, 3.67, 28.3], [-5.85, 8.07, 28.43], [-1.9, 4.83, 28.0], [-2.29, 6.75, 27.62], [-3.24, 8.53, 27.44], [1.39, 6.0, 27.19], [-3.36, 3.92, 26.96], [-3.79, 5.87, 26.6], [0.21, 2.92, 25.83], [-6.38, 6.77, 26.25], [-1.15, 7.21, 26.04], [3.08, 4.08, 25.78], [-1.38, 1.97, 25.56], [-2.37, 3.78, 25.29]], "largest_force_eV_per_A": 0.049}, "run_times": ["structure search with the learned potential PET-MAD and D3 (128 atoms): 342 s on 16 vCPUs (AMD EPYC).", "r²SCAN+rVV10 potentials and edges of a bulk crystal in our DFT code, 2 runs (2 to 9 atoms): 4 to 5 s each on 16 vCPUs (AMD EPYC).", "HSE06 band edges of a bulk crystal in our DFT code, 2 runs (2 to 9 atoms): 5 to 8 s each on 16 vCPUs (AMD EPYC).", "r²SCAN+rVV10 relaxation of a slab in our DFT code, 3 runs (56 to 128 atoms): 35 to 389 s each on 16 vCPUs (AMD EPYC).", "r²SCAN+rVV10 single point of a slab in our DFT code, 3 runs (56 to 128 atoms): 23 to 86 s each on 16 vCPUs (AMD EPYC)."]}